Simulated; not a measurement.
{"material": "P6₃/mmc Ho(10-11) on I23 Bi₁₂SiO₂₀(110)", "family": "metals on semiconductors and insulators", "design": {"substrate": "Bi12SiO20", "film": "Ho", "fit": 1}, "method": "Our DFT code. r²SCAN+rVV10 with PAW at 480 eV and a dipole correction, on two stoichiometric slabs that meet at one interface, in vacuum. A metal's slab is about 12 Å thick, and another's about 18 to 22 Å, or less in the densest crystals. The learned potential PET-MAD, with D3, thins the strained film, relaxes each slab's far face, and searches the placings of a few stored endings. It moves a magnetic metal, and some other magnets, only as a whole, and those thin as a usual metal does. For up to three pairs of endings, DFT then relaxes up to 6 Å on each side of the interface, with the rest of the film rigid, and the same atoms of each slab alone. The values are those of the pair with the highest work of separation less the cost of its two cuts, which is the potential's less what the bare slabs gain in DFT. Band edges are the unstrained bulk crystals' in HSE06, plus spin–orbit shifts from r²SCAN in VASP where an element is as heavy as Cu (in a magnet, only with Se, Br, Te or I). They are lined up by the atoms' potentials in each slab's middle, and followed to the interface along any field there. Where a metal's carriers enter r²SCAN's own bands, they are read just behind the relaxed atoms. The crystals were relaxed once beforehand in VASP's r²SCAN+rVV10, and PET-MAD ranked their faces.", "check_against_measurements": {"summary": "The barriers were compared with published measurements on 249 pairs, whatever face was measured and with a pair's two barriers related by its measured gap, and were 0.45 eV off for electrons and 0.53 for holes (root mean square), with the largest misses on wide gaps. Their differences between two substrates under one metal beat predicting none, though for electrons only narrowly without the gaps of over 5 eV, but those between two metals on one substrate didn't: they were 0.44 eV off against 0.38, though 70% of those measured at 0.2 eV or more had the right sign. The works were compared with those of 62 pairs, mostly from liquid drops on ceramics or glass and then raised by 28% (the median by which the solid metals' calculated surface energies exceed their liquids' measured surface tensions), and were 0.76 J/m² too high on average, most of all on nitrides, SiC and diamond, and their differences were worse than predicting none (1.04 against 0.54 J/m²). The dipole is unchecked. Where two metals' barriers were calculated to differ by 0.65 eV or more, the measured difference was typically a third of that, so a ranking of metals is the calculation's, and may not hold in real contacts. The 25 electron barriers that were calculated at 0.6 eV or less, with 1.5 eV or more for holes, were 0.5 eV too low on average. About a fifth of the library was added after this comparison: most of its magnets, ordered alloys and semimetals, every crystal of over 24 atoms, and those with Pr, Nd or a noble gas. Eleven electron barriers with those metals, seven of them Cr's, were then 0.77 eV off, or 0.43 without Cr on BN, which was 2.2 eV too low. Three more were stopped unfinished.", "properties": {"electron barrier": {"bar": "missed, with an error in a change of substrate of 0.63 eV, against a bar of 0.40 and 1.31 for predicting no change", "least_change_taken_as_resolved": "0.65 eV"}, "hole barrier": {"bar": "missed, with an error in a change of substrate of 0.80 eV, against a bar of 0.40 and 1.71 for predicting no change", "least_change_taken_as_resolved": "0.8 eV"}}, "failed": {"a barrier's change between two metals on one substrate": "an error of 0.44 eV, against a bar of 0.40 and 0.38 for predicting no change", "work of separation": "an error in a change of 1.04 J/m², against a bar of 0.45 and 0.54 for predicting no change"}}, "known_limit": "Against measurements of liquid metals on crystals with a gap, this method's works of separation did worse than predicting no change. They are those of ideal, clean faces, and can be many times the measured ones, above all on diamond, SiC and nitrides. Where our DFT code holds a lanthanide's 4f shell in the core, it uses pslibrary's PAW files with an added f projector. That projector was set by agreement with VASP, so a repeat in VASP isn't wholly independent.", "no_result": "In the learned potential PET-MAD the two crystals' atoms mix at once, so the search found no abrupt interface.", "run_times": ["r²SCAN+rVV10 potentials and edges of a bulk crystal in our DFT code (33 atoms): 11 s on 16 vCPUs (AMD EPYC).", "HSE06 band edges of a bulk crystal in our DFT code (33 atoms): 18 s on 60 vCPUs (AMD EPYC)."]}